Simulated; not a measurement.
{"formula": "Sr3O(CO4)", "space_group": "I4/mcm", "property": "orbital make-up of the electronic states", "method": {"name": "r²SCAN, with Löwdin's projections of the states", "program": "our DFT code", "known_error": "In our tests on 61 crystals, our DFT code and VASP agreed within 0.05 eV on a centre and 1 point on a share nine times in ten, but another choice of orbitals often changes a share by 10 to 60% of itself, and typically moves a centre by 0.1 eV, or by 0.3 for an early metal's d and 0.7 for a metal's p."}, "notes": ["Our DFT code projects the states on free atoms' orbitals, made orthogonal by Löwdin's method, and our own script averages over energy, so counts and shares are approximate.", "A shell's centre is the mean energy of the middle 80% of its filled states, over all its element's atoms, and its marks are the means around their 10% and 90% points. Its count includes its share of the bonds, so a formally empty shell has one too.", "What a shell has below the lowest energy that is counted, as in the 2s bands of N, O and F, is left out, so its count can be short.", "Energies are from the valence-band top, and states are counted down to −12 eV. A shell may have gaps between its marks, so its centre is a mean and needn't be a level. Weight in a distant band can pull a mark far out, and the centre too.", "The shares of the highest filled and the lowest empty state are means over any states that are degenerate with them. Those within 0.3 eV can differ, since a flatter band nearby can outweigh that state.", "The rest of the states lies in shells that aren't named, such as most elements' outer s, or in no orbital, as between the atoms. Most metals' empty p shells aren't projected on, so their neighbours' counts and shares take in part of that weight.", "The empty d shell of Sr is projected on for the shares, and not for the counts.", "The d shell of Sr is wide enough to take in part of the neighbours' states, so its weight in the filled states can be too high.", "The remaining notes are on the crystal's structure and ground state.", "The gap in r²SCAN is typically 20 to 30% too narrow, by our tests."], "structure": {"cell": {"a": 6.816, "c": 10.023}, "sites": [["Sr", "4a", 0, 0, 0.25], ["Sr", "8h", 0.1814, 0.6814, 0], ["C", "4b", 0, 0.5, 0.25], ["O", "4c", 0, 0, 0], ["O", "16l", 0.1182, 0.6182, 0.3328]], "relaxed_in": "r²SCAN", "starting_structure": "a guess, made by putting other elements into a known structure and scaling its cell"}, "values": {"filled_shells": {"C 2p": {"electrons_per_atom": 1.2, "centre_eV": -6.14, "lower_mark_eV": -6.3, "upper_mark_eV": -6.0}, "O 2p": {"electrons_per_atom": 5.1, "centre_eV": -2.22, "lower_mark_eV": -6.4, "upper_mark_eV": -0.4}}, "shares_within_0.3_eV_of_the_valence_band_top_percent": {"O 2p": 94, "Sr 4d": 3, "the rest": 3}, "shares_within_0.3_eV_of_the_conduction_band_bottom_percent": {"Sr 4d": 88, "O 2p": 5, "C 2p": 2, "the rest": 6}, "shares_of_the_highest_filled_state_percent": {"O 2p": 97, "Sr 4d": 1, "the rest": 2}, "shares_of_the_lowest_empty_state_percent": {"Sr 4d": 77, "O 2p": 6, "C 2p": 3, "the rest": 14}}, "ground_state": {"method": "r²SCAN", "program": "our DFT code", "energy_above_hull_meV_per_atom": 71, "magnetic_order": "none"}, "run_times": {"this_property": ["Our DFT code, r²SCAN single point with density of states, 2 runs (18 atoms, 5×5×5 k-mesh, 11×11×11 k-mesh for the density of states): 18 s each on 16 vCPUs (AMD EPYC).", "Of these, the runs added for the analysis of the shells (methods run: r²SCAN) used 4.8 vCPU-minutes.", "Of these, the runs added for the analysis of the band edges (methods run: r²SCAN) used 4.8 vCPU-minutes.", "A calculation may also rest on runs that weren't added for it."]}}